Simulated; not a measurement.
{"formula": "La5InTe8", "space_group": "I-4", "property": "orbital make-up of the electronic states", "method": {"name": "r²SCAN+rVV10, with Löwdin's projections of the states", "program": "our DFT code", "known_error": "In our tests on 61 crystals, our DFT code and VASP agreed within 0.05 eV on a centre and 1 point on a share nine times in ten, but another choice of orbitals often changes a share by 10 to 60% of itself, and typically moves a centre by 0.1 eV, or by 0.3 for an early metal's d and 0.7 for a metal's p."}, "notes": ["Our DFT code projects the states on free atoms' orbitals, made orthogonal by Löwdin's method, and our own script averages over energy, so counts and shares are approximate.", "A shell's centre is the mean energy of the middle 80% of its filled states, over all its element's atoms, and its marks are the means around their 10% and 90% points. Its count includes its share of the bonds, so a formally empty shell has one too.", "Energies are from the valence-band top, and states are counted down to −12 eV, or −17 for La 5d, In 5s, In 5p, Te 5s and Te 5p. A shell may have gaps between its marks, so its centre is a mean and needn't be a level. Weight in a distant band can pull a mark far out, and the centre too.", "The shares of the highest filled and the lowest empty state are means over any states that are degenerate with them. Those within 0.3 eV can differ, since a flatter band nearby can outweigh that state.", "The rest of the states lies in shells that aren't named, such as most elements' outer s, or in no orbital, as between the atoms. Most metals' empty p shells aren't projected on, so their neighbours' counts and shares take in part of that weight.", "The d shell of La is wide enough to take in part of the neighbours' states, so its weight in the filled states can be too high.", "The f shell of La is empty in the free atom, so its count is mixed in from other states, and its weight in the filled states depends much on the projection.", "r²SCAN puts the empty f levels of La too low, so their share of the lowest empty states can be too high.", "These states are calculated without spin–orbit coupling, which would split In 5p and Te 5p.", "The remaining notes are on the crystal's structure and ground state.", "Without spin–orbit coupling, a narrow gap in r²SCAN+rVV10 of a compound of Sb, Te, Hg or Tl can be too wide as well as too narrow."], "values": {"filled_shells": {"La 5d": {"electrons_per_atom": 1.9, "centre_eV": null, "lower_mark_eV": null, "upper_mark_eV": -1.2}, "La 4f": {"electrons_per_atom": 0.2, "centre_eV": -1.71, "lower_mark_eV": -4.4, "upper_mark_eV": -0.7}, "In 5s": {"electrons_per_atom": 1.9, "centre_eV": -3.15, "lower_mark_eV": -5.6, "upper_mark_eV": -0.3}, "In 5p": {"electrons_per_atom": 1.2, "centre_eV": null, "lower_mark_eV": null, "upper_mark_eV": -1.5}, "Te 5s": {"electrons_per_atom": 1.7, "centre_eV": -10.88, "lower_mark_eV": -11.4, "upper_mark_eV": -9.7}, "Te 5p": {"electrons_per_atom": 4.4, "centre_eV": -2.51, "lower_mark_eV": -4.0, "upper_mark_eV": -1.0}}, "shares_within_0.3_eV_of_the_valence_band_top_percent": {"Te 5p": 47, "In 5s": 28, "La 5d": 16, "La 4f": 4, "In 5p": 1, "the rest": 4}, "shares_within_0.3_eV_of_the_conduction_band_bottom_percent": {"La 5d": 65, "La 4f": 19, "Te 5p": 7, "In 5p": 1, "Te 5s": 1, "the rest": 6}, "shares_of_the_highest_filled_state_percent": {"Te 5p": 47, "In 5s": 29, "La 5d": 12, "La 4f": 5, "In 5p": 1, "the rest": 5}, "shares_of_the_lowest_empty_state_percent": {"La 5d": 71, "La 4f": 15, "Te 5p": 7, "the rest": 7}}, "structure": {"cell": {"a": 9.718, "c": 9.682}, "sites": [["La", "2a", 0, 0, 0], ["La", "8g", 0.1297, 0.2473, 0.6214], ["In", "2c", 0, 0.5, 0.25], ["Te", "8g", 0.0753, 0.3223, 0.9421], ["Te", "8g", 0.0769, 0.1697, 0.2981]], "relaxed_in": "r²SCAN+rVV10", "starting_structure": "a guess, made by putting other elements into another crystal's structure, and relaxing or resizing it with learned potentials"}, "ground_state": {"method": "r²SCAN+rVV10", "program": "our DFT code", "energy_above_hull_meV_per_atom": 20, "magnetic_order": "none"}, "notes_on_the_results": {"notes": ["Part of La 5d lies far down, among the s bands, which pull its lower mark down to −9.1 eV, and can pull its centre too, which comes out at −3.04 eV, so neither is given as a value.", "Part of In 5p lies far down, among the s bands, which pull its lower mark down to −11.1 eV, and can pull its centre too, which comes out at −4.37 eV, so neither is given as a value."]}, "run_times": {"this_property": ["Our DFT code, r²SCAN+rVV10 single point with density of states (14 atoms, 5×5×5 k-mesh, 8×8×8 k-mesh for the density of states): 1.8 min on 16 vCPUs (AMD EPYC)."]}}